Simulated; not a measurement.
{"film": "amorphous Sn–Zn oxide (Sn:Zn = 1:1)", "defect": "an oxygen vacancy", "series": "Oxygen vacancies in amorphous Sn–Zn oxide (Sn:Zn = 1:1), from site to site", "method": "Plane-wave PAW DFT in our DFT code, at the one k-point (¼, ¼, ¼) and at the film's own fixed lattice. r²SCAN found the structures, with the middle of a smooth cutoff at 330 eV in the searches and then at 540 eV. HSE06, DD-PBE0 and HISS are single points at those structures, at 510 eV. DD-PBE0 has 1/ε∞ = 0.263 of exact exchange, by the film's calculated ε∞, and HISS is a double range-separated hybrid. An even number of electrons was relaxed without spin, and then tested for a lower magnetic state in r²SCAN, but in the hybrids only at saddles with a narrow gap. \"HSE06, relaxed\" is no single point, but has each structure converged again in HSE06. At each charge DFT relaxed starting structures about the site, and for a full shell that stayed there a learned potential proposed more. The lowest form at the site was taken, which needn't be the lowest in the cell. Where hops were searched, it then settled, step by step, into any lower minimum that it reaches with its electrons kept, either over less than 0.2 eV or, if that minimum is no hop away, by a way no higher than its lowest hop. Values are for the settled form unless they say otherwise. A vacancy lies at that O site of the perfect film which is left over when all O are matched to those by the least movement, so it can move while trapped electrons stay on some of the same metals. An ionised one often settles at another site, and its main level then includes that move. Annealing, which wasn't done, would let an ionised one find lower sites and the glass close up further about it, and so raise its levels. Where no other start held two electrons, some moved metals or an O by 1 to 3 Å to make room for them, and how fast such a form arises is unknown. A hop moves an O or H by over 1.5 Å to another site, or changes what an H is bonded to. It keeps any trapped electrons at every minimum and saddle on its way, and in r²SCAN has a barrier back of at least 0.15 eV. Its barrier is r²SCAN's highest saddle over the start, with no zero-point energy or correction for images. Where it has several, those within 0.1 eV of that one were tested too, and some lower ones, as where its prefactor is large. Its rate adds the waiting time over any of them that lengthens the wait by a quarter or more in some method. An untested one may still be the slowest. A rate is along that one way, and counts no time in any minimum but the start. A hop's end may fall further. A single hop may be undone, so these aren't the activation energies of diffusion. Climbing-image nudged elastic bands (NEBs) ran towards the likeliest neighbouring minima. A saddle was sought at each hump, and any that converged was relaxed down both sides, until saddles, or NEBs with no hump, joined the two ends, or a few rounds had run. The lowest hops found are given, with each sort of end in turn. Rates are from harmonic transition-state theory with quantum modes and no thermal expansion, times Skodje and Truhlar's tunnelling factor for a parabolic barrier. A prefactor is one saddle's rate divided by exp(−barrier/kT), so it includes the zero-point energy, which the barrier leaves out. Every method's rate has r²SCAN's prefactor, in which any other mode within 15 cm⁻¹ of zero counts as 15. The modes are the whole cell's, at the lower cutoff. Structures and charges are r²SCAN's. A metal counts as bonded to O and to H within 2.6 and 2.35 Å for Sn and 2.5 and 2.25 Å for Zn. A bond to O is broken or made if it passes that by 0.15 Å on both sides. Coordinates are in Å from the O, the vacant site, the H or the middle of two H.", "film's_making": "The film is modelled by 6 cubic and periodic cells of 155 atoms, with no surface and no hydrogen of their own. They're fully oxidised (Sn at +4, Zn at +2), so no cation dopes them, and they have no carriers. A learned potential cooled each from a melt, at 30 K/ps from 1,900 to 700 K, at no pressure. Its cations began mixed at random, and cells so small can't show whether they would separate. r²SCAN relaxed the cells to zero pressure, though a cube keeps a shear stress, mostly of 1 to 2 GPa, and aged them: it put a vacancy (neutral, and +2) or a proton at each O, or a hydride beside each metal atom, relaxed, undid that and relaxed again, and kept forms that were over 0.04 eV lower with no O–O or metal–metal bond. A wider search can still find lower ones. A sputtered or ALD film isn't made so, and its structure may differ.", "known_errors": "A random sample of defects was repeated, across some tens of amorphous oxides of In or Sn with various other cations. At the same structures, 55 r²SCAN barriers differed in VASP by 0.04 eV (root mean square; 5% of their mean). Against the RPA at the same structures, 227 barriers differed by 14% of their mean in r²SCAN, 8% in HSE06, 7% in DD-PBE0 and 18% in HISS (root mean squares). On average r²SCAN's were 7% lower, and HISS's 7% higher. The following tests are of the same methods in amorphous In–Ga–Zn oxides, and not in this film. At 34 sites r²SCAN's search was repeated with twice the effort and another seed. Of their 50 lowest barriers, 37 stayed within 0.05 eV. The rest moved by a median of 24%, and three several-fold, mostly as the defect began in another form. At the full cutoff and with opposite finite differences, 12 hops' r²SCAN prefactors moved by 0.08 of a decade (root mean square; 20%), but the harmonic approximation itself wasn't tested. Converged again in cells eight times as large, in r²SCAN at the lower cutoff, 61 barriers moved by 0.10 eV (root mean square; 12% of their mean), and most where the defect rearranges the film widely. Nine more had saddles whose filled level lay over r²SCAN's conduction edge or within 0.3 eV of it, and at least four of those ionised. Even with their electrons kept at the defect, the nine fell by 25% on average (17% in HSE06 at those structures), and two by over 75%. ", "lab_check": "Nothing that this method gives for defects in this film has been checked against measurements. Against six measured amorphous oxides with Sn or Mg, HSE06's gaps were on average 31% too narrow, and HISS's and DD-PBE0's 12 and 15% off (root mean squares). What follows is of the same method in oxides of In, Ga and Zn alone. We found no measured barrier or rate that is known to be this defect's, so these values are unchecked. Models of films' anneals and transistors' drift that were built on like calculations have missed their tests against measurements.", "cell": {"atoms": "Sn31 Zn31 O93", "side_Å": 12.42, "film's_density_g/cm³": 6.2}, "site": "cell 4, site 81 (Sn2Zn2), an O that was chosen at random, apart from its cell's others", "charges": [{"charge": "+2", "start": {"vacant_O_site_in_the_perfect_film,_which_isn't_the_chosen_one": {"its_metals_(and_how_many_O_each_has)": "Zn at 1.95 Å (5 O), Sn at 2.02 Å (6 O), Sn at 2.03 Å (6 O)", "Bader_charge_e": -1.3, "electron's_potential_energy_over_the_mean_at_O_eV": 0.37}}, "search": "28 relaxations at neighbouring places, 46 NEBs and 41 saddles", "hops": [{"hop": "the vacancy moves", "saddles_on_the_way": 2, "film's_change": {"furthest_move": "O by 2.54 Å", "move_over_0.5_Å": "6 O, 4 Zn and 2 Sn", "bonds_broken": "3 Sn–O and 6 Zn–O", "bonds_made": "3 Sn–O and 7 Zn–O"}, "saddle": {"its_unstable_mode_moves_most": "O", "moving_O's_metals": "Zn at 1.92 Å (4 O), Sn at 1.96 Å (5 O), Zn at 2.21 Å (4 O), Sn at 2.54 Å (7 O)", "atoms_within_3.5_Å_of_the_moving_O_xyz": "O 0.00 0.00 0.00; Zn 1.37 -0.82 -1.06; Sn -0.68 1.68 -0.76; Zn -0.86 -1.98 0.51; Sn -0.08 0.76 2.42; O -1.57 1.73 1.12; O 1.04 -2.35 0.38; O -1.39 -0.82 2.05; O 0.80 1.51 -2.10; O 1.78 -0.06 2.26; O 0.04 3.38 0.02; Sn -3.03 0.41 1.58; O -3.44 -0.27 -0.36; O 3.36 -0.36 -0.82", "imaginary_wavenumber_cm⁻¹": 87}, "end": {"metals_about_the_emptied_site": "Sn3"}, "end_over_the_start_eV": {"r²SCAN": 1.09, "HSE06": 1.18, "DD-PBE0": 1.18, "HISS": 1.23, "HSE06, relaxed": 1.17}, "barrier_eV": {"r²SCAN": 1.33, "HSE06": 1.38, "DD-PBE0": 1.38, "HISS": 1.43, "HSE06, relaxed": 1.38}, "barrier's_range_across_methods": {"eV": 0.1, "percent_of_their_mean": 7}, "zero-point_change_eV": 0.01, "rates": {"100 °C": {"prefactor_THz": 2.6, "log10_of_the_rate_per_second": {"r²SCAN": -5.5, "HSE06": -6.3, "DD-PBE0": -6.3, "HISS": -6.9, "HSE06, relaxed": -6.2}, "range_in_decades": 1.4}, "250 °C": {"prefactor_THz": 2.9, "log10_of_the_rate_per_second": {"r²SCAN": -0.3, "HSE06": -0.9, "DD-PBE0": -0.9, "HISS": -1.3, "HSE06, relaxed": -0.8}, "range_in_decades": 1.0}, "400 °C": {"prefactor_THz": 3.0, "log10_of_the_rate_per_second": {"r²SCAN": 2.5, "HSE06": 2.1, "DD-PBE0": 2.1, "HISS": 1.8, "HSE06, relaxed": 2.2}, "range_in_decades": 0.8}}}, {"hop": "the vacancy moves", "saddles_on_the_way": 1, "film's_change": {"furthest_move": "O by 2.49 Å", "move_over_0.5_Å": "1 O and 1 Sn", "bonds_broken": "1 Sn–O and 3 Zn–O", "bonds_made": "1 Sn–O and 2 Zn–O"}, "saddle": {"its_unstable_mode_moves_most": "O", "moving_O's_metals": "Sn at 1.97 Å (5 O), Zn at 2.04 Å (4 O), Sn at 2.18 Å (7 O)", "atoms_within_3.5_Å_of_the_moving_O_xyz": "O 0.00 0.00 0.00; Sn -1.31 -0.52 -1.37; Zn 1.39 1.33 0.67; Sn -0.53 -1.03 1.84; O -2.31 -0.29 0.65; O 0.65 0.58 2.42; O 2.69 0.27 -0.31; O 0.20 -0.91 -2.63; Zn -2.11 1.68 0.80; O 1.35 -1.95 1.57; Zn 0.48 1.33 -2.88; O 1.04 3.11 -0.03; Zn 1.02 -2.59 -1.97; Sn 3.00 -1.59 0.49; O -2.23 -2.26 -1.32", "imaginary_wavenumber_cm⁻¹": 86}, "end": {"metals_about_the_emptied_site": "SnZn4"}, "end_over_the_start_eV": {"r²SCAN": 1.12, "HSE06": 1.17, "DD-PBE0": 1.18, "HISS": 1.21, "HSE06, relaxed": 1.16}, "barrier_eV": {"r²SCAN": 1.4, "HSE06": 1.5, "DD-PBE0": 1.52, "HISS": 1.68, "HSE06, relaxed": 1.49}, "barrier's_range_across_methods": {"eV": 0.28, "percent_of_their_mean": 19}, "zero-point_change_eV": -0.05, "rates": {"100 °C": {"prefactor_THz": 290.0, "log10_of_the_rate_per_second": {"r²SCAN": -4.5, "HSE06": -5.8, "DD-PBE0": -6.0, "HISS": -8.3, "HSE06, relaxed": -5.6}, "range_in_decades": 3.8}, "250 °C": {"prefactor_THz": 260.0, "log10_of_the_rate_per_second": {"r²SCAN": 0.9, "HSE06": 0.0, "DD-PBE0": -0.2, "HISS": -1.8, "HSE06, relaxed": 0.1}, "range_in_decades": 2.7}, "400 °C": {"prefactor_THz": 250.0, "log10_of_the_rate_per_second": {"r²SCAN": 3.9, "HSE06": 3.2, "DD-PBE0": 3.0, "HISS": 1.8, "HSE06, relaxed": 3.3}, "range_in_decades": 2.1}}}, {"hop": "the vacancy moves", "saddles_on_the_way": 1, "film's_change": {"furthest_move": "O by 2.49 Å", "move_over_0.5_Å": "3 O, 4 Zn and 1 Sn", "bonds_broken": "3 Sn–O and 8 Zn–O", "bonds_made": "4 Sn–O and 6 Zn–O"}, "saddle": {"its_unstable_mode_moves_most": "O", "moving_O's_metals": "Zn at 1.89 Å (3 O), Sn at 2.17 Å (6 O), Sn at 2.21 Å (6 O)", "atoms_within_3.5_Å_of_the_moving_O_xyz": "O 0.00 0.00 0.00; Zn -0.21 0.98 1.60; Sn -0.26 -1.83 -1.15; Sn 0.68 1.38 -1.58; O 1.54 -0.88 -1.63; O -2.19 0.78 1.43; Zn 2.42 -1.29 0.14; O -1.36 1.61 -1.86; O -1.34 -1.08 -2.66; O -2.27 -2.29 -0.43; Sn -2.60 1.96 -0.27; O 1.93 2.60 -0.53; O 3.26 0.53 0.72; O 0.59 2.32 2.55", "imaginary_wavenumber_cm⁻¹": 61}, "end": {"metals_about_the_emptied_site": "SnZn3"}, "end_over_the_start_eV": {"r²SCAN": 1.04, "HSE06": 1.0, "DD-PBE0": 0.98, "HISS": 0.84, "HSE06, relaxed": 1.0}, "barrier_eV": {"r²SCAN": 1.48, "HSE06": 1.59, "DD-PBE0": 1.59, "HISS": 1.63, "HSE06, relaxed": 1.58}, "barrier's_range_across_methods": {"eV": 0.15, "percent_of_their_mean": 10}, "zero-point_change_eV": 0.0, "rates": {"100 °C": {"prefactor_THz": 4.6, "log10_of_the_rate_per_second": {"r²SCAN": -7.3, "HSE06": -8.8, "DD-PBE0": -8.8, "HISS": -9.4, "HSE06, relaxed": -8.7}, "range_in_decades": 2.1}, "250 °C": {"prefactor_THz": 4.9, "log10_of_the_rate_per_second": {"r²SCAN": -1.6, "HSE06": -2.6, "DD-PBE0": -2.6, "HISS": -3.1, "HSE06, relaxed": -2.6}, "range_in_decades": 1.5}, "400 °C": {"prefactor_THz": 5.1, "log10_of_the_rate_per_second": {"r²SCAN": 1.6, "HSE06": 0.8, "DD-PBE0": 0.8, "HISS": 0.5, "HSE06, relaxed": 0.8}, "range_in_decades": 1.1}}}]}, {"charge": "0", "start": {"vacant_O_site_in_the_perfect_film": {"its_metals_(and_how_many_O_each_has)": "Sn at 2.06 Å (6 O), Zn at 2.06 Å (5 O), Sn at 2.09 Å (6 O), Zn at 2.24 Å (5 O)", "Bader_charge_e": -1.28, "electron's_potential_energy_over_the_mean_at_O_eV": -0.63}, "trapped_electrons": {"of_the_highest_filled_level": "Sn with 4 O has 22% (and gains 0.84 e), Sn with 5 O has 9% (and gains 0.28 e)", "closest_of_those_metals": "Sn–Sn at 2.84 Å, against 3.10 in the perfect film"}}, "search": "16 relaxations at neighbouring places, 19 NEBs and 16 saddles", "ionising": "It can give electrons to the conduction band. In r²SCAN the lowest such way found has its top 0.81 eV over the start. That is only an upper bound, and has no rate, since the band lies well over its true edge at this k-point.", "hops": [{"hop": "the vacancy moves", "saddles_on_the_way": 5, "film's_change": {"furthest_move": "O by 2.58 Å", "move_over_0.5_Å": "7 O, 7 Zn and 1 Sn", "bonds_broken": "3 Sn–O and 10 Zn–O", "bonds_made": "4 Sn–O and 11 Zn–O"}, "saddle": {"its_unstable_mode_moves_most": "O", "moving_O's_metals": "Zn at 1.97 Å (4 O), Sn at 2.05 Å (6 O), Zn at 2.24 Å (4 O), Zn at 2.40 Å (4 O)", "atoms_within_3.5_Å_of_the_moving_O_xyz": "O 0.00 0.00 0.00; Zn -0.33 0.68 -1.82; Sn 0.56 -0.84 1.79; Zn -1.62 -1.47 -0.51; Zn 1.45 1.83 0.56; O -2.67 -0.23 0.57; O 2.40 -1.16 0.74; O 1.14 1.00 2.34; Sn 1.37 -2.49 -0.76; O 2.51 1.32 -0.97; O -0.50 2.57 -1.61; O -1.25 -1.04 2.70; O -2.54 0.66 -1.96", "imaginary_wavenumber_cm⁻¹": 138}, "end": {"trapped_electrons": {"of_the_highest_filled_level": "Sn with 4 O has 31% (and gains 0.97 e)"}, "metals_about_the_emptied_site": "Sn2Zn"}, "end_over_the_start_eV": {"r²SCAN": -1.48, "HSE06": -1.29, "DD-PBE0": -1.26, "HISS": -0.91, "HSE06, relaxed": -1.29}, "barrier_eV": {"r²SCAN": 0.47, "HSE06": 0.6, "DD-PBE0": 0.63, "HISS": 0.88, "HSE06, relaxed": 0.6}, "barrier's_range_across_methods": {"eV": 0.41, "percent_of_their_mean": 64}, "zero-point_change_eV": -0.07, "rates": {"100 °C": {"prefactor_THz": 110.0, "log10_of_the_rate_per_second": {"HSE06": 5.9, "DD-PBE0": 5.5, "HISS": 2.2, "HSE06, relaxed": 6.0}, "range_in_decades": 3.8}, "250 °C": {"prefactor_THz": 86.0, "log10_of_the_rate_per_second": {"HSE06": 8.1, "DD-PBE0": 7.9, "HISS": 5.5, "HSE06, relaxed": 8.2}, "range_in_decades": 2.7}, "400 °C": {"prefactor_THz": 76.0, "log10_of_the_rate_per_second": {"HSE06": 9.4, "DD-PBE0": 9.2, "HISS": 7.3, "HSE06, relaxed": 9.4}, "range_in_decades": 2.1}}, "notes": ["At the saddle, in r²SCAN, the highest filled level lies over the conduction edge or within 0.3 eV of it, so in a larger cell the band may take its electrons.", "At the end, in r²SCAN, the highest filled level lies over the conduction edge or within 0.3 eV of it, so in a larger cell the band may take its electrons."]}], "notes": ["The search went on past any minimum in which its electrons stayed on the same two metals, or in the same lone pair of a Sn, Sb or Ge, and counted that as its own site."]}], "note_on_the_runs": "A run of rough relaxations has up to four, with the time of all and the steps of the longest.", "run_times": ["rough r²SCAN relaxations of a search, in our DFT code, 15 runs (154 atoms): 67 to 1,427 s each on 4 vCPUs (AMD EPYC, Intel Xeon).", "rough r²SCAN bands, with their saddles and descents, in our DFT code, 65 runs (154 atoms): 137 to 4,117 s each on 4 vCPUs (AMD EPYC, Intel Xeon).", "r²SCAN saddle search and single point, in our DFT code, 5 runs (154 atoms): 185 to 255 s each on 8 vCPUs (AMD EPYC).", "single points in HSE06, DD-PBE0, HISS, with the search for lower states, in our DFT code, 8 runs (154 atoms): 35 to 90 s each on one H100.", "HSE06 saddle search and single point, in our DFT code, 4 runs (154 atoms): 28 to 40 s each on one H100.", "r²SCAN relaxation and single point, in our DFT code, 4 runs (154 atoms): 142 to 195 s each on 8 vCPUs (AMD EPYC).", "HSE06 relaxation and single point, in our DFT code, 4 runs (154 atoms): 21 to 26 s each on one H100.", "the whole cell's rough r²SCAN force constants, by finite differences, in our DFT code, 6 runs (154 atoms): 144 to 173 s each on one H100."]}